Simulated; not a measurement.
{"series": "Paramagnetic pairs with Al on a site of Hf in polar orthorhombic HfO₂, at the charge +1", "what_changes": "its partner (a small v is a vacancy)", "about": "These values are gathered from the members' own records, and the series may have further members that aren't given here. A pair of members is compared in the methods that have both. The methods disagree on it if two put it in opposite orders, each by more than any stated margin, and it's otherwise too close to tell if one is within that margin. Signs are counted likewise. A percentage is null where the mean size is within the margin. Agreement between methods doesn't show that they're right.", "quantities": [{"quantity": "the principal hyperfine coupling of ¹⁷⁷Hf, for the shell and along the axis where it's largest in HSE06, in MHz", "methods_and_checks": ["These are calculated by DFT in VASP, in HSE06, a dielectric-dependent PBE0, r²SCAN and PBEsol, all at HSE06's static structure, with no spin–orbit coupling. Even in the hybrids, a small isotropic part can be off by tens of per cent or more for that reason, as each record's tests on radicals show. Each cell has one k-point. For the same spin density a coupling goes as 1/S. Against measured couplings, HSE06's median error in size was 7% for nuclei other than transition-metal guests' own, which passed our check, and 39% for those, which missed it: d³ and d⁵ ions were too small, and the d⁷ and d⁸ ions of Co, Ni and Cu too large."], "members": [{"member": "F_O, S = 1/2", "note": "on site 1 of O's 2 kinds (3 Hf at a mean 2.10 Å in the crystal); its own record has a further note; perhaps not the lowest state", "HSE06": -9.72, "DD-PBE0": -9.75, "r²SCAN": -11.4, "PBEsol": -10.7}, {"member": "H_i, S = 1/2", "note": "its own record has a further note; perhaps not the lowest state", "HSE06": -27.0, "DD-PBE0": -25.9, "r²SCAN": -25.3, "PBEsol": -20.5}, {"member": "N_O, S = 1/2", "note": "on site 1 of O's 2 kinds (3 Hf at a mean 2.10 Å in the crystal); its own record has a further note", "HSE06": 31.0, "DD-PBE0": 31.9, "r²SCAN": 32.4, "PBEsol": 37.8}, {"member": "Ta_Hf, S = 1/2", "note": "its own record has a further note", "HSE06": -9.45, "DD-PBE0": -9.34, "r²SCAN": -9.89, "PBEsol": -8.79}], "agreement": {"margin": 1.0, "all methods": {"on_each_member's_sign": {"agree": 4, "disagree": 0}, "on_each_pair's_order": {"agree": 5, "disagree": 0, "too_close_to_tell": 1}}, "DD-PBE0 against HSE06": {"on_each_member's_sign": {"agree": 4, "disagree": 0}, "on_each_pair's_order": {"agree": 5, "disagree": 0, "too_close_to_tell": 1}, "mean_difference": 0.52, "mean_absolute_difference_as_percent_of_the_mean_size": 2.8, "mean_absolute_difference_in_changes_between_members_as_percent_of_their_mean_size": 2.4}, "r²SCAN against HSE06": {"on_each_member's_sign": {"agree": 4, "disagree": 0}, "on_each_pair's_order": {"agree": 5, "disagree": 0, "too_close_to_tell": 1}, "mean_difference": 0.245, "mean_absolute_difference_as_percent_of_the_mean_size": 6.8, "mean_absolute_difference_in_changes_between_members_as_percent_of_their_mean_size": 6.9}, "PBEsol against HSE06": {"on_each_member's_sign": {"agree": 4, "disagree": 0}, "on_each_pair's_order": {"agree": 5, "disagree": 0, "too_close_to_tell": 1}, "mean_difference": 3.24, "mean_absolute_difference_as_percent_of_the_mean_size": 19.4, "mean_absolute_difference_in_changes_between_members_as_percent_of_their_mean_size": 16.7}}}, {"quantity": "the principal hyperfine coupling of ¹⁷O, for the shell and along the axis where it's largest in HSE06, in MHz", "methods_and_checks": ["These are calculated by DFT in VASP, in HSE06, a dielectric-dependent PBE0, r²SCAN and PBEsol, all at HSE06's static structure, with no spin–orbit coupling. Even in the hybrids, a small isotropic part can be off by tens of per cent or more for that reason, as each record's tests on radicals show. Each cell has one k-point. For the same spin density a coupling goes as 1/S. Against measured couplings, HSE06's median error in size was 7% for nuclei other than transition-metal guests' own, which passed our check, and 39% for those, which missed it: d³ and d⁵ ions were too small, and the d⁷ and d⁸ ions of Co, Ni and Cu too large."], "members": [{"member": "F_O, S = 1/2", "note": "on site 1 of O's 2 kinds (3 Hf at a mean 2.10 Å in the crystal); its own record has a further note; perhaps not the lowest state", "HSE06": -264.0, "DD-PBE0": -255.0, "r²SCAN": -283.0, "PBEsol": -199.0}, {"member": "H_i, S = 1/2", "note": "its own record has a further note; perhaps not the lowest state", "HSE06": -243.0, "DD-PBE0": -234.0, "r²SCAN": -256.0, "PBEsol": -175.0}, {"member": "N_O, S = 1/2", "note": "on site 1 of O's 2 kinds (3 Hf at a mean 2.10 Å in the crystal); its own record has a further note", "HSE06": -45.3, "DD-PBE0": -44.9, "r²SCAN": -54.3, "PBEsol": -41.8}, {"member": "Ta_Hf, S = 1/2", "note": "its own record has a further note", "HSE06": -288.0, "DD-PBE0": -278.0, "r²SCAN": -308.0, "PBEsol": -204.0}], "agreement": {"margin": 1.0, "all methods": {"on_each_member's_sign": {"agree": 4, "disagree": 0}, "on_each_pair's_order": {"agree": 6, "disagree": 0}}, "DD-PBE0 against HSE06": {"on_each_member's_sign": {"agree": 4, "disagree": 0}, "on_each_pair's_order": {"agree": 6, "disagree": 0}, "mean_difference": 7.1, "mean_absolute_difference_as_percent_of_the_mean_size": 3.4, "mean_absolute_difference_in_changes_between_members_as_percent_of_their_mean_size": 3.8}, "r²SCAN against HSE06": {"on_each_member's_sign": {"agree": 4, "disagree": 0}, "on_each_pair's_order": {"agree": 6, "disagree": 0}, "mean_difference": -15.2, "mean_absolute_difference_as_percent_of_the_mean_size": 7.3, "mean_absolute_difference_in_changes_between_members_as_percent_of_their_mean_size": 5.2}, "PBEsol against HSE06": {"on_each_member's_sign": {"agree": 4, "disagree": 0}, "on_each_pair's_order": {"agree": 6, "disagree": 0}, "mean_difference": 55.1, "mean_absolute_difference_as_percent_of_the_mean_size": 26.2, "mean_absolute_difference_in_changes_between_members_as_percent_of_their_mean_size": 32.6}}}]}